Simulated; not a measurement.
{"material": "P-4m2 AlGaAs₂(112) [zincblende (110)] on P4₁2₁2 MgAs₄(100)", "family": "junctions of semiconductors and insulators", "design": {"substrate": "MgAs4", "film": "AlGaAs2", "fit": 1}, "method": "One abrupt interface between two stoichiometric slabs in vacuum, at 0 K, with the film strained to the substrate. Indices are on the axes of each space group's standard setting. Each crystal was relaxed beforehand in r²SCAN+rVV10 in VASP. The learned potential PET-MAD ranked its faces and endings, and with D3 chose the arrangement, and but for magnetic metals and some other magnets set the film's thinning and inner displacements and each slab's far face, which DFT holds as they are. r²SCAN+rVV10 in our DFT code (PAW, 480 eV, dipole correction) relaxed up to 6 Å on each side of the interface, and the same atoms of each slab alone, for up to three pairs of endings. The values are those of the pair with the highest work of separation less the cost of its two cuts, which is the potential's less what the bare slabs gain in DFT. Band edges are those of the unstrained bulk crystals in HSE06, plus any spin–orbit shift from r²SCAN in VASP, lined up by the atoms' potentials in each slab's middle, and followed to the interface along any field there.", "check_against_measurements": {"summary": "The valence offsets were compared with published measurements on 103 pairs, whatever face was measured, and the conduction offsets on 40, many of them derived from measured gaps. They were 0.91 and 0.93 eV off (root mean square). Half of the valence offsets were within 0.38 eV, but 19 missed by over 1 eV, and the worst by 3.9 eV. Sorted afterwards, those with a face that is said to be made neutral by a partly filled plane, or with a warning of a field, did no better than predicting no change, and those with a gap of over 6 eV were about 1.2 eV off. The work and the dipole are unchecked. About a fifth of the library was added after this comparison: most of its magnets, ordered alloys and semimetals, every crystal of over 24 atoms, and those with Pr, Nd or a noble gas.", "properties": {"valence offset": {"bar": "missed, with a mean error in a change of 0.92 eV, against a bar of 0.35 and 1.76 for predicting no change", "least_change_taken_as_resolved": "0.95 eV"}, "conduction offset": {"bar": "missed, with a mean error in a change of 0.70 eV, against a bar of 0.35 and 1.42 for predicting no change", "least_change_taken_as_resolved": "0.95 eV"}}}, "warnings": ["AlGaAs₂ is a small ordered cell, which stands for a crystal whose mixed atoms are usually disordered. Its gap and band edges may differ from a random one's by a few tenths of an eV.", "Nothing tests how far the two crystals would react in time, or whether this interface could be grown. Other faces, endings or oxygen contents can give very different values."], "caution": "Some of these results are doubtful; see the notes after them.", "substrate": {"formula": "MgAs4", "space_group": "P4_12_12", "lattice_lengths_A": [5.401, 5.401, 15.846], "face": "(100)", "cells_in_the_ending": 1, "outer_planes_before_relaxing": "Mg, As at 0.9 Å, As₂ at 1.5 Å, As at 2.0 Å (the cut goes through a plane of As₃, and leaves it partly filled, with As)", "on_the_relaxed_bare_face": "each element's outermost atom lies at a depth of 0.0 Å for As and 0.2 Å for Mg", "hse06_gap_eV": 1.4, "r2scan_rvv10_gap_without_spin_orbit_coupling_eV": 1.08, "spin_orbit_coupling_included": true, "bare_ionisation_energy_eV": 4.85, "bare_electron_affinity_eV": 3.45}, "film": {"formula": "AlGaAs2", "space_group": "P-4m2", "lattice_lengths_A": [3.996, 3.996, 5.672], "face": "(112)", "cells_in_the_ending": 1, "outer_planes_before_relaxing": "AlGaAs₂, AlGaAs₂ at 2.0 Å", "on_the_relaxed_bare_face": "each element's outermost atom lies at a depth of 0.0 Å for As, 0.7 Å for Al and 0.7 Å for Ga", "note": "The lattice lengths are the unstrained crystal's, and the bare levels the strained film's.", "hse06_gap_eV": 1.75, "r2scan_rvv10_gap_without_spin_orbit_coupling_eV": 1.46, "spin_orbit_coupling_included": true, "bare_ionisation_energy_eV": 5.37, "bare_electron_affinity_eV": 3.62}, "fit": "2 cells of AlGaAs₂(112) on 1 of MgAs₄(100), with [1-10] along [010], in 85.6 Å² and 178 atoms; the film is strained by −1.1% and −4.4% in the plane and +2.1% along its normal", "values": {"valence_offset_eV": -0.27, "conduction_offset_eV": 0.08, "work_of_separation_J_per_m2": 0.8, "shortest_distance_across_A": 2.4, "interface_dipole_eV": 0.26, "alignment": "between types I and II, as the two conduction edges are nearly level"}, "standard_errors": {}, "definitions": {"valence_offset_eV": "The film's valence edge less the substrate's.", "conduction_offset_eV": "The film's conduction edge less the substrate's.", "work_of_separation_J_per_m2": "The energy to part the interface into two relaxed slabs, with the film still strained.", "shortest_distance_across_A": "The shortest distance between an atom of the substrate and one of the film.", "interface_dipole_eV": "How far joining raises the film's levels against the substrate's, from where a common vacuum level puts them."}, "search": ["the learned potential PET-MAD, with D3's dispersion, relaxed 64 placings of 2 pairs of endings, and has a work of separation of 0.78 J/m² for this one", "MgAs₄ ends, before relaxing and in one cell of its face, in Mg, As at 0.9 Å, As₂ at 1.5 Å, As at 2.0 Å (the cut goes through a plane of As₃, and leaves it partly filled, with As)", "AlGaAs₂ ends, before relaxing and in one cell of its face, in AlGaAs₂, AlGaAs₂ at 2.0 Å", "AlGaAs₂'s indices are on its ordered cell's axes, and its (112) is the (110) face of its parent zincblende"], "other_endings": ["in the same DFT with MgAs₄ ending in Mg, As at 1.1 Å, As at 1.5 Å, As at 2.0 Å (the cut goes through a plane of As₂, and leaves it partly filled, with As), which ranks 0.17 J/m² behind: valence offset +0.27 eV, conduction offset +0.61 eV, dipole +0.53 eV and work of separation 0.59 J/m², with a bare ionisation energy of 5.11 eV for MgAs₄ and Al–As nearest across (its joined cell's furthest atom, of Mg, moved 0.81 Å; less sure, for states deep in a bare slab's gap)"], "bonding": "shortest distance across 2.40 Å (Ga–As, the film's atom first); contacts within 1.17 times their covalent radii and 0.7 Å of both atoms' shortest: Ga–As 1.2 per nm² at 2.40 Å, As–Mg 1.2 per nm² at 2.49 Å, As–As 1.2 per nm² at 2.50 Å, Al–As 1.2 per nm² at 2.51 Å", "structure": {"cell_A": [[5.401, 0.0, 0.0], [0.0, 15.846, 0.0], [0.0, 0.0, 60.48]], "symbols": "Mg As As As As Mg As As As As As As As As Mg Mg As As As As As As As As Mg Mg As As As As As As As As Mg Mg As As As As As As As As Mg Mg As As As As As As As As Mg Mg As As As As As As As As Mg Mg As As As As As As As As Mg Mg As As As As As As As As Mg As As As As Mg As Ga Al As As Ga Al As As Ga Al As As Ga Al As As Ga Al As As Ga Al As As Ga Al As As Ga Al As As Ga Al As As Ga Al As As Ga Al As As Ga Al As As Ga Al As As Ga Al As As Ga Al As As Ga Al As As Ga Al As As Ga Al As As Ga Al As As Ga Al As As Ga Al As As Ga Al As", "substrate_atoms": 90, "positions_from_the_learned_potential_A": [[1.71, 11.59, 7.06], [3.16, 13.8, 6.86], [0.35, 0.22, 8.1], [2.86, 9.39, 7.58], [4.82, 12.49, 8.06], [1.17, 8.07, 9.12], [2.42, 14.98, 8.87], [5.26, 2.16, 9.23], [3.48, 10.89, 9.41], [4.89, 5.96, 9.55], [0.49, 13.81, 9.85], [1.85, 3.29, 10.09], [0.07, 10.02, 10.48], [3.17, 7.16, 10.75], [4.32, 0.04, 10.84], [1.68, 11.9, 11.47], [0.38, 4.74, 11.45], [2.81, 1.98, 11.89], [4.46, 8.67, 12.2], [3.26, 13.89, 12.34], [2.16, 5.94, 12.59], [0.95, 0.75, 12.82], [2.58, 9.9, 13.0], [5.04, 12.63, 13.41], [3.77, 3.96, 13.53], [1.07, 7.92, 14.1], [2.34, 15.1, 14.22], [5.28, 1.98, 14.62], [3.65, 11.14, 14.8], [4.86, 5.94, 15.04], [0.54, 13.87, 15.29], [1.75, 3.22, 15.52], [0.12, 9.9, 15.7], [3.06, 7.18, 16.11], [4.33, 0.0, 16.23], [1.63, 11.88, 16.8], [0.36, 4.71, 16.92], [2.82, 1.98, 17.32], [4.45, 8.67, 17.5], [3.24, 13.86, 17.74], [2.16, 5.94, 17.99], [0.95, 0.75, 18.22], [2.58, 9.9, 18.4], [5.04, 12.63, 18.81], [3.77, 3.96, 18.93], [1.07, 7.92, 19.5], [2.34, 15.1, 19.62], [5.28, 1.98, 20.03], [3.65, 11.14, 20.2], [4.86, 5.94, 20.44], [0.54, 13.87, 20.69], [1.75, 3.22, 20.92], [0.12, 9.9, 21.1], [3.06, 7.18, 21.51], [4.33, 0.0, 21.63], [1.63, 11.88, 22.2], [0.36, 4.71, 22.32], [2.82, 1.98, 22.73], [4.45, 8.67, 22.9], [3.24, 13.86, 23.14], [2.16, 5.94, 23.39], [0.95, 0.75, 23.62], [2.58, 9.9, 23.8], [5.04, 12.63, 24.21], [3.77, 3.96, 24.33], [1.07, 7.92, 24.9], [2.34, 15.1, 25.02], [5.28, 1.98, 25.43], [3.65, 11.14, 25.6], [4.8, 5.96, 25.9], [0.58, 13.84, 26.08], [1.72, 3.32, 26.22], [0.03, 9.82, 26.55], [2.97, 7.15, 27.02], [4.35, 15.84, 26.92], [1.62, 11.7, 27.58], [0.35, 4.72, 27.74], [2.87, 2.04, 27.91], [4.4, 8.6, 28.41], [3.21, 13.71, 28.21], [2.04, 6.0, 28.94], [0.89, 1.0, 28.79], [2.57, 9.9, 29.42], [5.01, 12.57, 29.45], [3.66, 3.96, 29.64], [2.24, 15.14, 29.86], [0.18, 2.41, 30.7], [4.21, 10.83, 30.96], [0.33, 14.22, 31.01], [4.15, 0.41, 31.22], [2.99, 11.8, 53.62], [1.81, 9.84, 52.91], [1.81, 5.86, 52.93], [2.96, 7.85, 53.61], [0.06, 5.88, 51.28], [4.07, 11.82, 51.4], [4.06, 7.85, 51.42], [0.05, 9.83, 51.27], [2.79, 7.87, 49.29], [1.41, 5.88, 49.24], [1.39, 9.83, 49.24], [2.78, 11.81, 49.28], [0.06, 9.86, 47.22], [4.09, 7.86, 47.22], [4.07, 11.82, 47.22], [0.06, 5.87, 47.23], [2.76, 11.83, 45.17], [1.39, 9.84, 45.18], [1.37, 5.87, 45.18], [2.76, 7.84, 45.18], [0.06, 5.88, 43.13], [4.09, 11.81, 43.13], [4.07, 7.85, 43.13], [0.06, 9.82, 43.14], [2.76, 7.85, 41.08], [1.39, 5.86, 41.09], [1.37, 9.82, 41.09], [2.76, 11.79, 41.09], [0.06, 9.83, 39.04], [4.09, 7.83, 39.04], [4.07, 11.79, 39.04], [0.06, 5.84, 39.05], [2.76, 11.78, 36.98], [1.39, 9.79, 37.02], [1.37, 5.86, 37.02], [2.78, 7.82, 36.97], [0.03, 5.89, 34.98], [4.1, 11.77, 34.94], [3.99, 7.83, 34.82], [0.03, 9.78, 34.97], [2.96, 7.79, 32.57], [1.5, 13.79, 33.07], [1.61, 9.64, 33.18], [2.79, 11.72, 32.82], [2.99, 3.88, 53.62], [1.81, 1.92, 52.91], [1.81, 13.79, 52.93], [2.96, 15.78, 53.61], [0.06, 13.8, 51.28], [4.07, 3.9, 51.4], [4.06, 15.77, 51.42], [0.05, 1.91, 51.27], [2.79, 15.79, 49.29], [1.41, 13.8, 49.24], [1.39, 1.91, 49.24], [2.78, 3.89, 49.28], [0.06, 1.93, 47.22], [4.09, 15.79, 47.22], [4.07, 3.9, 47.22], [0.06, 13.79, 47.23], [2.76, 3.91, 45.17], [1.39, 1.91, 45.18], [1.37, 13.8, 45.18], [2.76, 15.77, 45.18], [0.06, 13.8, 43.13], [4.09, 3.89, 43.13], [4.07, 15.77, 43.13], [0.06, 1.89, 43.14], [2.76, 15.78, 41.08], [1.39, 13.78, 41.09], [1.37, 1.9, 41.09], [2.76, 3.87, 41.09], [0.06, 1.9, 39.04], [4.09, 15.76, 39.04], [4.07, 3.87, 39.04], [0.06, 13.76, 39.05], [2.78, 3.91, 36.97], [1.39, 1.94, 36.99], [1.39, 13.77, 37.03], [2.75, 15.77, 37.05], [0.04, 13.76, 35.0], [4.06, 3.89, 34.86], [4.12, 15.82, 35.08], [0.08, 1.96, 34.93], [2.69, 0.01, 33.19], [1.75, 5.87, 33.3], [1.41, 2.08, 32.87], [2.96, 3.94, 32.65]], "relaxed_positions_A": [[1.71, 11.59, 7.06], [3.16, 13.8, 6.86], [0.35, 0.22, 8.1], [2.86, 9.39, 7.58], [4.82, 12.49, 8.06], [1.17, 8.07, 9.12], [2.42, 14.98, 8.87], [5.26, 2.16, 9.23], [3.48, 10.89, 9.41], [4.89, 5.96, 9.55], [0.49, 13.81, 9.85], [1.85, 3.29, 10.09], [0.07, 10.02, 10.48], [3.17, 7.16, 10.75], [4.32, 0.04, 10.84], [1.68, 11.9, 11.47], [0.38, 4.74, 11.45], [2.81, 1.98, 11.89], [4.46, 8.67, 12.2], [3.26, 13.89, 12.34], [2.16, 5.94, 12.59], [0.95, 0.75, 12.82], [2.58, 9.9, 13.0], [5.04, 12.63, 13.41], [3.77, 3.96, 13.53], [1.07, 7.92, 14.1], [2.34, 15.1, 14.22], [5.28, 1.98, 14.62], [3.65, 11.14, 14.8], [4.86, 5.94, 15.04], [0.54, 13.87, 15.29], [1.75, 3.22, 15.52], [0.12, 9.9, 15.7], [3.06, 7.18, 16.11], [4.33, 0.0, 16.23], [1.63, 11.88, 16.8], [0.36, 4.71, 16.92], [2.82, 1.98, 17.32], [4.45, 8.67, 17.5], [3.24, 13.86, 17.74], [2.16, 5.94, 17.99], [0.95, 0.75, 18.22], [2.58, 9.9, 18.4], [5.04, 12.63, 18.81], [3.77, 3.96, 18.93], [1.07, 7.92, 19.5], [2.34, 15.1, 19.62], [5.28, 1.98, 20.03], [3.65, 11.14, 20.2], [4.86, 5.94, 20.44], [0.54, 13.87, 20.69], [1.75, 3.22, 20.92], [0.12, 9.9, 21.1], [3.06, 7.18, 21.51], [4.33, 0.0, 21.63], [1.63, 11.88, 22.2], [0.36, 4.71, 22.32], [2.82, 1.98, 22.73], [4.45, 8.67, 22.9], [3.24, 13.86, 23.14], [2.16, 5.94, 23.39], [0.95, 0.75, 23.62], [2.58, 9.9, 23.8], [5.04, 12.63, 24.21], [3.77, 3.96, 24.33], [1.07, 7.92, 24.9], [2.34, 15.1, 25.02], [5.28, 1.98, 25.43], [3.65, 11.14, 25.6], [4.79, 5.98, 25.93], [0.57, 13.83, 26.09], [1.72, 3.32, 26.22], [0.03, 9.82, 26.58], [2.96, 7.16, 27.06], [4.34, 15.82, 26.9], [1.64, 11.68, 27.6], [0.36, 4.73, 27.76], [2.9, 2.04, 27.91], [4.39, 8.61, 28.46], [3.22, 13.7, 28.26], [2.04, 6.0, 28.99], [0.91, 1.02, 28.79], [2.56, 9.89, 29.5], [5.02, 12.58, 29.49], [3.71, 3.97, 29.6], [2.21, 15.14, 29.88], [0.2, 2.4, 30.72], [4.24, 10.83, 31.02], [0.29, 14.25, 31.05], [4.1, 0.44, 31.24], [2.98, 11.8, 53.65], [1.8, 9.84, 52.94], [1.81, 5.86, 52.96], [2.95, 7.85, 53.64], [0.06, 5.88, 51.31], [4.06, 11.82, 51.43], [4.06, 7.84, 51.45], [0.04, 9.83, 51.3], [2.79, 7.87, 49.32], [1.4, 5.88, 49.27], [1.38, 9.83, 49.27], [2.77, 11.81, 49.31], [0.05, 9.86, 47.24], [4.08, 7.86, 47.25], [4.06, 11.82, 47.25], [0.05, 5.87, 47.26], [2.75, 11.83, 45.2], [1.38, 9.84, 45.2], [1.36, 5.87, 45.21], [2.75, 7.84, 45.21], [0.05, 5.88, 43.16], [4.08, 11.81, 43.16], [4.06, 7.85, 43.16], [0.05, 9.82, 43.17], [2.75, 7.85, 41.11], [1.38, 5.86, 41.12], [1.36, 9.82, 41.12], [2.75, 11.79, 41.12], [0.05, 9.83, 39.07], [4.08, 7.83, 39.07], [4.06, 11.79, 39.07], [0.05, 5.84, 39.08], [2.75, 11.77, 37.0], [1.38, 9.78, 37.03], [1.35, 5.87, 37.04], [2.78, 7.82, 37.0], [0.03, 5.88, 34.99], [4.08, 11.75, 34.96], [3.97, 7.83, 34.84], [0.04, 9.77, 34.97], [2.94, 7.8, 32.58], [1.48, 13.77, 33.08], [1.51, 9.66, 33.06], [2.78, 11.72, 32.85], [2.98, 3.88, 53.65], [1.8, 1.92, 52.94], [1.81, 13.78, 52.96], [2.95, 15.78, 53.64], [0.06, 13.8, 51.31], [4.06, 3.9, 51.43], [4.06, 15.77, 51.45], [0.04, 1.91, 51.3], [2.79, 15.79, 49.32], [1.4, 13.8, 49.27], [1.38, 1.91, 49.27], [2.77, 3.89, 49.31], [0.05, 1.93, 47.24], [4.08, 15.79, 47.25], [4.06, 3.9, 47.25], [0.05, 13.79, 47.26], [2.75, 3.91, 45.2], [1.38, 1.91, 45.2], [1.36, 13.8, 45.21], [2.75, 15.76, 45.21], [0.05, 13.8, 43.16], [4.08, 3.89, 43.16], [4.06, 15.77, 43.16], [0.05, 1.89, 43.17], [2.75, 15.78, 41.11], [1.38, 13.78, 41.12], [1.36, 1.9, 41.12], [2.75, 3.87, 41.12], [0.05, 1.9, 39.07], [4.08, 15.76, 39.07], [4.06, 3.87, 39.07], [0.05, 13.76, 39.08], [2.76, 3.91, 37.0], [1.38, 1.94, 37.02], [1.38, 13.76, 37.04], [2.74, 15.77, 37.08], [0.03, 13.74, 35.02], [4.03, 3.89, 34.9], [4.11, 15.81, 35.09], [0.07, 1.96, 34.96], [2.66, 0.0, 33.22], [1.75, 5.86, 33.31], [1.4, 2.06, 32.9], [2.96, 3.91, 32.68]], "largest_force_eV_per_A": 0.017}, "notes_on_the_results": {"warnings": ["MgAs₄'s bare levels, and so the dipole, are those of its partly filled plane, and may be far from a real surface's. So may the line-up, where the crystals hardly bond.", "The joined cell has rearranged, moving an atom of Mg in MgAs₄ by 1.3 Å, and another search could end elsewhere."]}, "run_times": ["structure search with the learned potential PET-MAD and D3 (178 atoms): 526 s on 16 vCPUs (AMD EPYC).", "r²SCAN+rVV10 potentials and edges of a bulk crystal in our DFT code, 2 runs (4 to 20 atoms): 7 to 9 s each on 16 vCPUs (AMD EPYC, Intel Xeon).", "HSE06 band edges of a bulk crystal in our DFT code, 2 runs (4 to 20 atoms): 9 to 27 s each on 16 vCPUs (AMD EPYC).", "r²SCAN+rVV10 relaxation of a slab in our DFT code, 5 runs (88 to 178 atoms): 244 to 1,291 s each on 16 vCPUs (AMD EPYC, Intel Xeon).", "r²SCAN+rVV10 single point of a slab in our DFT code, 5 runs (88 to 178 atoms): 103 to 448 s each on 16 vCPUs (Intel Xeon)."]}